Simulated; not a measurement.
{"formula": "Nb5GaGe2", "space_group": "I4/mcm", "property": "Bader charges", "method": {"name": "r²SCAN, with Bader's analysis of the density", "program": "our DFT code", "known_error": "In our tests on over 100 crystals, our DFT code's and VASP's mean charges of an element differed by 0.01 e in the median, and by about 0.3 e at most, in perchlorates, where our DFT code's match a calculation with all the electrons."}, "notes": ["Sites are numbered by element in the order of the structure's list, and are given only where an element's atoms differ by 0.05 e or more.", "A Bader charge is not an oxidation state: in a salt it's usually smaller, and in an alloy it also counts how the atoms share the space.", "Our own script averages the atoms' charges, and gives any maximum of the density on a bond between two like atoms of a non-metal or metalloid to those atoms.", "Electrons between the atoms, as in an electride, count as an atom's unless the density has a maximum there."], "values": {"mean_charges_e": {"Nb": 0.69, "Ga": -0.92, "Ge": -1.25}, "charges_of_unlike_sites_e": {"Nb1": 0.59, "Nb2": 0.71}, "mean_basin_volumes_Å3": {"Nb": 15.8, "Ga": 16.2, "Ge": 19.2}}, "structure": {"cell": {"a": 10.221, "c": 5.111}, "sites": [["Nb", "4b", 0, 0.5, 0.25], ["Nb", "16k", 0.0764, 0.2223, 0], ["Ga", "4a", 0, 0, 0.25], ["Ge", "8h", 0.1649, 0.6649, 0]], "relaxed_in": "r²SCAN", "starting_structure": "a guess, made by putting other elements into another crystal's structure, and relaxing or resizing it with learned potentials"}, "ground_state": {"method": "r²SCAN", "program": "our DFT code", "energy_above_hull_meV_per_atom": 0, "magnetic_order": "none"}, "run_times": {"this_property": ["Our DFT code, r²SCAN single point with Bader charges (16 atoms, 320 k-points): 52 s on 4 vCPUs (AMD EPYC)."]}}